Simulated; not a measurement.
{"step": "CH3CH(CH3)CH(CH3)CH3* → CH3CH(CH3)C(CH3)CH3* + H*", "face": "RuAl(110)", "method": "r²SCAN+rVV10 single points in two plane-wave PAW programs, our DFT code and VASP 6.6.1 (at 600 eV, mostly on its GW or hard potentials, with real-space projectors and from a rough start in RPBE), on a saddle and the minima on its two sides, as rev-vdW-DF2 made them from a learned potential's path. They share the slab of 64 atoms, the k-mesh and the smearing. Both values are without spin, so that they can be compared. rev-vdW-DF2 found no moment at the saddle, though r²SCAN may have a lower, magnetic state. The minima needn't be the lowest states of the reactants and products, and a star marks what is adsorbed. This tests the programs, and says nothing of the functional's own error.", "bonded": {"before": "no bond to the slab", "top": "C to 1 Ru; H to 1 Ru", "after": "H to 1 Ru; C to 1 Ru; H to 1 Al and 2 Ru"}, "top_above_the_minimum_before_it_eV": {"our DFT code": 0.965, "VASP": 0.963, "difference": "0.002 eV, 0.2% of their mean size"}, "top_above_the_minimum_after_it_eV": {"our DFT code": 0.555, "VASP": 0.556, "difference": "0.001 eV, 0.2% of their mean size"}, "run_times": ["r²SCAN+rVV10 single point on a slab in our DFT code, with a search for lower electronic states, 3 runs (84 atoms): 98 to 324 s each on 16 vCPUs (AMD EPYC, Intel Xeon)."]}